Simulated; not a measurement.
{"title": "Ordered monolayers of R–NH₂ (R = octadecyl) on bare NiAl(110)", "method": "Plane-wave PAW DFT in VASP 6.6.1, at 0 K with no vibrations. rev-vdW-DF2 relaxed the structures, and r²SCAN+rVV10, optB88-vdW and BEEF-vdW are single points on those. The three vdW-DFs use VASP's recommended PAW datasets at 500 eV, and r²SCAN+rVV10 harder ones at 600 eV. The single points have real-space projectors, a dipole correction and on a metal a finer mesh of k-points than the relaxations. Smearing is Gaussian, of 0.15 eV on a metal and otherwise 0.03, and energies are extrapolated to none. At each density, rigid molecules with extended chains were packed from random starts, the learned potential PET-MAD-S with D3 relaxed and varied the best of those, and DFT relaxed the lowest few. The free molecule is the lowest of up to four conformers, with its chain extended.", "known_errors": "This kind of calculation missed our marks against measured monolayers, each of which was compared at its measured density, or else at the one with the lowest energy per molecule. For 33 layers the change of work function was off by 0.5 to 0.6 eV (69 to 87%, by the functional), mostly too negative, which is about as poor as guessing one value. Only 8 of those were measured from a clean face, and there rev-vdW-DF2 was off by 0.4 eV (56%). The tilts of 22 were off by 23° (109%), mostly too large. The thicknesses of 13 were off by 18%, and the densities of 18 by 19%, both mostly too small. The energies are unchecked. A second, harder search of 55 random layers found a packing over 0.1 eV lower for 3 of them, by up to 0.3 eV (16%). It moved their changes of work function, which depend strongly on the packing, by about 0.14 eV (12%) on average, and by up to 1.6 eV. Finer k-points moved 16 layers' energies by at most 0.02 eV (0.3% on average). The layer is a perfect crystal with at most three molecules in its cell, on a flat face. So small a cell can space the heads unevenly, which overstates a layer's crowding. A real layer has disordered chains, domains and pinholes, and may rebuild the face, as thiolates do on Cu, Ag and Au by binding adatoms. The search started from the stated form of the head, with acidic protons free to move, so another form may be lower. No barrier to forming the layer, or to its falling apart, was calculated. The energies leave out the entropy that a gas loses on binding, and any solvent, so they don't by themselves say which density forms. ", "face": {"name": "bare NiAl(110)", "made": "The slab was cut from the bulk crystal, with 4 atomic layers. The lowest 2 are held at the bulk's places. It keeps the lattice constants of r²SCAN+rVV10, and was relaxed again in each layer's own cell."}, "molecule": {"formula": "C₁₈H₃₉N", "smiles": "NCCCCCCCCCCCCCCCCCC", "R": "octadecyl"}, "equation": "R–NH₂ → RNH₂*", "notation": "* marks what is on the face, and a negative energy is downhill from the clean face and the gas. A tilt is from the face's normal, and the thickness runs from the clean face's highest atom to each molecule's highest, both other than H, and is averaged over the cell's molecules. The change of work function is that of the vacuum level over the face, against that under the slab.", "layers": [{"molecules_per_nm²": 4.33, "area_per_molecule_Å²": 23.1, "molecules_in_the_cell": 1, "k_points": "9×9", "energy_of_the_equation_per_molecule_eV": {"rev-vdW-DF2": -2.24, "r²SCAN+rVV10": -2.27, "optB88-vdW": -2.86, "BEEF-vdW": -1.69}, "energy_per_area_in_rev-vdW-DF2_eV_per_nm²": -9.7, "change_of_work_function_eV": {"rev-vdW-DF2": -2.86, "r²SCAN+rVV10": -2.99, "optB88-vdW": -2.81, "BEEF-vdW": -2.87}, "work_function_of_the_clean_slab_eV": {"rev-vdW-DF2": 4.97, "r²SCAN+rVV10": 4.9, "optB88-vdW": 4.92, "BEEF-vdW": 4.93}, "tilt_of_each_tail_degrees": [40], "thickness_Å": 19.6, "gauche_bonds_within_the_cell's_tails": 0, "each_molecule's_bonds_to_the_face_Å": ["N–Al 2.13"], "packings_relaxed_with_the_potential": 80, "DFT's_other_packings_above_it_eV_per_molecule": [0.04, 0.16]}, {"molecules_per_nm²": 3.46, "area_per_molecule_Å²": 28.9, "molecules_in_the_cell": 2, "k_points": "4×8", "energy_of_the_equation_per_molecule_eV": {"rev-vdW-DF2": -2.24, "r²SCAN+rVV10": -2.29, "optB88-vdW": -2.84, "BEEF-vdW": -1.69}, "energy_per_area_in_rev-vdW-DF2_eV_per_nm²": -7.8, "change_of_work_function_eV": {"rev-vdW-DF2": -2.47, "r²SCAN+rVV10": -2.59, "optB88-vdW": -2.43, "BEEF-vdW": -2.46}, "work_function_of_the_clean_slab_eV": {"rev-vdW-DF2": 4.91, "r²SCAN+rVV10": 4.88, "optB88-vdW": 4.9, "BEEF-vdW": 4.91}, "tilt_of_each_tail_degrees": [52, 53], "thickness_Å": 16.1, "gauche_bonds_within_the_cell's_tails": 0, "each_molecule's_bonds_to_the_face_Å": ["N–Al 2.12", "N–Al 2.14"], "packings_relaxed_with_the_potential": 80, "DFT's_other_packings_above_it_eV_per_molecule": [0.01, 0.04]}], "between_the_densities": {"molecules_per_nm²_with_the_lowest_energy_per_molecule": {"rev-vdW-DF2": 4.33, "r²SCAN+rVV10": 3.46, "optB88-vdW": 4.33, "BEEF-vdW": 3.46}, "one_density_is_within_0.05_eV_of_the_lowest_in_every_method": true, "energy_of_each_added_molecule_eV": {"from 3.46 to 4.33 per nm²": {"rev-vdW-DF2": -2.3, "r²SCAN+rVV10": -2.2, "optB88-vdW": -2.9, "BEEF-vdW": -1.7}}, "note": "An added molecule's energy is a small difference between two layers, which magnifies their errors several times."}, "structure_of_one_layer": {"molecules_per_nm²": 4.33, "cell_Å": [[-2.857, 4.041, 0.0], [-2.857, -4.041, 0.0], [0.0, 0.0, 48.0]], "atoms_Å": ["Ni -2.86 2.02 1.00 held", "Al -4.29 0.00 1.00 held", "Ni 0.00 0.00 3.02 held", "Al -1.43 -2.02 3.02 held", "Ni -2.84 -2.02 5.05", "Al -1.43 0.01 5.06", "Ni -2.89 -0.01 6.96", "Al -1.43 1.98 7.15", "Ni -2.86 -2.02 1.00 held", "Al -1.43 0.00 1.00 held", "Ni -2.86 0.00 3.02 held", "Al -1.43 2.02 3.02 held", "Ni -2.88 2.02 5.05", "Al -4.29 -0.01 5.03", "Ni 0.03 -0.01 6.97", "Al -1.42 -2.04 7.34", "N -1.53 -1.61 9.42", "C -1.45 -2.62 10.50", "C -0.06 -2.69 11.12", "C -0.03 -3.61 12.34", "C 1.34 -3.71 13.01", "C 1.31 -4.54 14.29", "C 2.69 -4.69 14.94", "C 2.66 -5.45 16.27", "C 4.04 -5.64 16.89", "C 4.01 -6.38 18.23", "C 5.39 -6.56 18.85", "C 5.37 -7.28 20.20", "C 6.76 -7.47 20.81", "C 6.73 -8.17 22.17", "C 8.12 -8.35 22.79", "C 8.09 -9.04 24.15", "C 9.47 -9.21 24.78", "C 9.42 -9.88 26.16", "C 10.81 -10.05 26.79", "H -2.46 -1.14 9.39", "H -0.84 -0.85 9.53", "H -1.72 -3.60 10.06", "H -2.19 -2.39 11.30", "H 0.67 -3.02 10.35", "H 0.27 -1.67 11.42", "H -0.38 -4.62 12.05", "H -0.77 -3.24 13.08", "H 1.72 -2.70 13.23", "H 2.06 -4.15 12.30", "H 0.90 -5.54 14.08", "H 0.62 -4.07 15.01", "H 3.12 -3.68 15.12", "H 3.38 -5.19 14.24", "H 2.19 -6.45 16.10", "H 1.99 -4.93 16.98", "H 4.69 -6.18 16.19", "H 4.51 -4.64 17.04", "H 3.36 -5.83 18.94", "H 3.53 -7.37 18.09", "H 6.04 -7.12 18.14", "H 5.87 -5.57 18.97", "H 4.73 -6.72 20.90", "H 4.88 -8.27 20.08", "H 7.24 -6.48 20.92", "H 7.40 -8.04 20.11", "H 6.25 -9.16 22.06", "H 6.09 -7.59 22.87", "H 8.61 -7.36 22.89", "H 8.76 -8.93 22.09", "H 7.44 -8.46 24.84", "H 7.60 -10.03 24.05", "H 9.96 -8.22 24.88", "H 10.12 -9.80 24.10", "H 8.78 -9.29 26.83", "H 8.94 -10.87 26.06", "H 11.29 -9.07 26.95", "H 11.48 -10.64 26.13", "H 10.75 -10.56 27.76"]}, "run_times": ["rev-vdW-DF2 relaxation of a molecule in VASP, with the learned potential PET-MAD-S choosing the steps, 2 runs (58 atoms): 467 to 495 s each on 32 vCPUs (AMD EPYC).", "single points of a molecule in VASP, in rev-vdW-DF2, optB88-vdW, BEEF-vdW (58 atoms): 461 s on 32 vCPUs (AMD EPYC).", "single points of a molecule in VASP, in r²SCAN+rVV10 (58 atoms): 605 s on 32 vCPUs (AMD EPYC).", "search over packings with the learned potential PET-MAD-S and D3 (74 atoms): 511 s on 16 vCPUs (AMD EPYC).", "rev-vdW-DF2 relaxation in VASP, with the learned potential PET-MAD-S choosing the steps, 6 runs (74 to 156 atoms): 1,092 to 6,013 s each on 32 vCPUs (AMD EPYC, Intel Xeon).", "rev-vdW-DF2 relaxation in VASP, with the learned potential PET-MAD-S choosing the steps, 6 runs (16 to 40 atoms): 360 to 1,717 s each on 16 vCPUs (AMD EPYC).", "single points in VASP, in rev-vdW-DF2, optB88-vdW, BEEF-vdW, 4 runs (74 to 156 atoms): 1,868 to 5,972 s each on 32 vCPUs (AMD EPYC, Intel Xeon).", "single points in VASP, in rev-vdW-DF2, optB88-vdW, BEEF-vdW, 4 runs (16 to 40 atoms): 1,575 to 5,274 s each on 16 vCPUs (AMD EPYC).", "single points in VASP, in r²SCAN+rVV10, 4 runs (16 to 156 atoms): 3,495 to 13,710 s each on 32 vCPUs (AMD EPYC, Intel Xeon).", "single points in VASP, in rev-vdW-DF2, with spin, 2 runs (74 to 156 atoms): 991 to 2,266 s each on 32 vCPUs (AMD EPYC, Intel Xeon).", "search over packings with the learned potential PET-MAD-S and D3 (156 atoms): 887 s on 32 vCPUs (AMD EPYC)."]}